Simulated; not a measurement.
{"formula": "NaBaBSe3", "space_group": "C2/m", "property": "Bader charges", "method": {"name": "r²SCAN+rVV10, with Bader's analysis of the density", "program": "our DFT code", "known_error": "In our tests on over 100 crystals, our DFT code's and VASP's mean charges of an element differed by 0.01 e in the median, and by about 0.3 e at most, in perchlorates, where our DFT code's match a calculation with all the electrons."}, "notes": ["A Bader charge is not an oxidation state: in a salt it's usually smaller, and in an alloy it also counts how the atoms share the space.", "Our own script averages the atoms' charges, and gives any maximum of the density on a bond between two like atoms of a non-metal or metalloid to those atoms.", "The remaining notes are on the crystal's structure and ground state.", "The gap in r²SCAN+rVV10 is typically 20 to 30% too narrow, by our tests."], "structure": {"cell": {"a": 12.069, "b": 7.046, "c": 7.553, "beta": 104.93}, "sites": [["Na", "2a", 0, 0, 0], ["Na", "2c", 0, 0, 0.5], ["Ba", "4i", 0.3368, 0, 0.2757], ["B", "4i", 0.3324, 0, 0.7486], ["Se", "4i", 0.1931, 0, 0.8345], ["Se", "8j", 0.0994, 0.2635, 0.3016]], "relaxed_in": "r²SCAN+rVV10", "starting_structure": "a guess, made by putting other elements into another crystal's structure, and relaxing or resizing it with learned potentials"}, "values": {"mean_charges_e": {"Na": 0.85, "Ba": 1.5, "B": 1.05, "Se": -1.14}, "mean_basin_volumes_Å3": {"Na": 9.1, "Ba": 28.6, "B": 8.0, "Se": 36.5}}, "ground_state": {"method": "r²SCAN+rVV10", "program": "our DFT code", "energy_above_hull_meV_per_atom": 0, "magnetic_order": "none"}, "run_times": {"this_property": ["Our DFT code, r²SCAN+rVV10 single point with Bader charges (12 atoms, 135 k-points): 13 s on 16 vCPUs (Intel Xeon)."]}}